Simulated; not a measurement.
{"material": "Pm-3m Ba₃SnO(100) on P4mm BaTiO₃(110)", "family": "metals on semiconductors and insulators", "design": {"substrate": "BaTiO3", "film": "Ba3SnO", "fit": 1}, "method": "One abrupt interface between two stoichiometric slabs in vacuum, at 0 K, with the film strained to the substrate. Indices are on the axes of each space group's standard setting. Each crystal was relaxed beforehand in r²SCAN+rVV10 in VASP. The learned potential PET-MAD ranked its faces and endings, and with D3 chose the arrangement, and but for magnetic metals and some other magnets set the film's thinning and inner displacements and each slab's far face, which DFT holds as they are. r²SCAN+rVV10 in our DFT code (PAW, 480 eV, dipole correction) relaxed up to 6 Å on each side of the interface, and the same atoms of each slab alone, for up to three pairs of endings. The values are those of the pair with the highest work of separation less the cost of its two cuts, which is the potential's less what the bare slabs gain in DFT. Band edges are those of the unstrained bulk crystals in HSE06, plus any spin–orbit shift from r²SCAN in VASP, lined up by the atoms' potentials in each slab's middle, and followed to the interface along any field there.", "check_against_measurements": {"summary": "The barriers were compared with published measurements on 249 pairs, whatever face was measured and with a pair's two barriers related by its measured gap, and were 0.45 eV off for electrons and 0.53 for holes (root mean square), with the largest misses on wide gaps. Their differences between two substrates under one metal beat predicting none, though for electrons only narrowly without the gaps of over 5 eV, but those between two metals on one substrate didn't: they were 0.44 eV off against 0.38, though 70% of those measured at 0.2 eV or more had the right sign. The works were compared with those of 62 pairs, mostly from liquid drops on ceramics or glass and then raised by 28% (the median by which the solid metals' calculated surface energies exceed their liquids' measured surface tensions), and were 0.76 J/m² too high on average, most of all on nitrides, SiC and diamond, and their differences were worse than predicting none (1.04 against 0.54 J/m²). The dipole is unchecked. Where two metals' barriers were calculated to differ by 0.65 eV or more, the measured difference was typically a third of that, so a ranking of metals is the calculation's, and may not hold in real contacts. The 25 electron barriers that were calculated at 0.6 eV or less, with 1.5 eV or more for holes, were 0.5 eV too low on average. About a fifth of the library was added after this comparison: most of its magnets, ordered alloys and semimetals, every crystal of over 24 atoms, and those with Pr, Nd or a noble gas. Eleven electron barriers with those metals, seven of them Cr's, were then 0.77 eV off, or 0.43 without Cr on BN, which was 2.2 eV too low. Three more were stopped unfinished.", "properties": {"electron barrier": {"bar": "missed, with an error in a change of substrate of 0.63 eV, against a bar of 0.40 and 1.31 for predicting no change", "least_change_taken_as_resolved": "0.65 eV"}, "hole barrier": {"bar": "missed, with an error in a change of substrate of 0.80 eV, against a bar of 0.40 and 1.71 for predicting no change", "least_change_taken_as_resolved": "0.8 eV"}}, "failed": {"a barrier's change between two metals on one substrate": "an error of 0.44 eV, against a bar of 0.40 and 0.38 for predicting no change", "work of separation": "an error in a change of 1.04 J/m², against a bar of 0.45 and 0.54 for predicting no change"}}, "known_limit": "Against measurements of liquid metals on crystals with a gap, this method's works of separation did worse than predicting no change. They are those of ideal, clean faces, and can be many times the measured ones, above all on diamond, SiC and nitrides.", "warnings": ["Nothing tests how far the two crystals would react in time, or whether this interface could be grown. Other faces, endings or oxygen contents can give very different values."], "caution": "Some of these results are doubtful; see the notes after them.", "substrate": {"formula": "BaTiO3", "space_group": "P4mm", "lattice_lengths_A": [3.976, 3.976, 4.038], "face": "(110)", "cells_in_the_ending": 1, "outer_planes_before_relaxing": "O, BaTiO at 1.4 Å, O₂ at 2.8 Å (the cut goes through a plane of O₂, and leaves it partly filled, with O)", "on_the_relaxed_bare_face": "each element's outermost atom lies at a depth of 0.0 Å for O, 1.0 Å for Ba and 1.2 Å for Ti", "hse06_gap_eV": 3.28, "r2scan_rvv10_gap_without_spin_orbit_coupling_eV": 2.21, "spin_orbit_coupling_included": true, "bare_ionisation_energy_eV": 6.91, "bare_electron_affinity_eV": 3.62}, "film": {"formula": "Ba3SnO", "space_group": "Pm-3m", "lattice_lengths_A": [5.438, 5.438, 5.438], "face": "(100)", "cells_in_the_ending": 1, "outer_planes_before_relaxing": "Ba₂O, BaSn at 2.7 Å", "on_the_relaxed_bare_face": "each element's outermost atom lies at a depth of 0.0 Å for Ba, 0.3 Å for O and 2.8 Å for Sn", "note": "The lattice lengths are the unstrained crystal's, and the bare levels the strained film's.", "bare_work_function_eV": 2.62}, "fit": "3 cells of Ba₃SnO(100) on 4 of BaTiO₃(110), with [010] along [1-10], in 90.8 Å² and 185 atoms; the film is strained by +3.4% and −1.0% in the plane and −0.6% along its normal", "values": {"electron_barrier_eV": -0.01, "hole_barrier_eV": 3.29, "work_of_separation_J_per_m2": 1.34, "shortest_distance_across_A": 2.54, "interface_dipole_eV": -1.0}, "standard_errors": {"electron_barrier_eV": 0.2, "hole_barrier_eV": 0.2, "interface_dipole_eV": 0.2}, "definitions": {"electron_barrier_eV": "The substrate's conduction edge less the Fermi level.", "hole_barrier_eV": "The Fermi level less the substrate's valence edge.", "work_of_separation_J_per_m2": "The energy to part the interface into two relaxed slabs, with the film still strained.", "shortest_distance_across_A": "The shortest distance between an atom of the substrate and one of the film.", "interface_dipole_eV": "How far joining raises the film's levels against the substrate's, from where a common vacuum level puts them.", "standard_errors": "Rough allowances for tied endings, a field in a slab, charge in r²SCAN's bands or a semimetal's gap on the k-mesh. They aren't statistical, and leave out the method's own error."}, "search": ["the learned potential PET-MAD, with D3's dispersion, relaxed 32 placings of 2 pairs of endings, and has a work of separation of 1.31 J/m² for this one", "BaTiO₃ ends, before relaxing and in one cell of its face, in O, BaTiO at 1.4 Å, O₂ at 2.8 Å (the cut goes through a plane of O₂, and leaves it partly filled, with O)", "Ba₃SnO ends, before relaxing and in one cell of its face, in Ba₂O, BaSn at 2.7 Å"], "other_endings": ["in the same DFT with Ba₃SnO ending in BaSn, Ba₂O at 2.7 Å, which ranks 0.46 J/m² behind: electron barrier 0.03 eV, hole barrier 3.25 eV, dipole −0.66 eV and work of separation 0.88 J/m², with a bare work function of 2.99 eV for Ba₃SnO and Sn–O nearest across (its joined cell's furthest atom, of Ba, moved 0.50 Å; less sure, for charge in r²SCAN's own bands)"], "bonding": "shortest distance across 2.54 Å (Ba–O, the film's atom first); contacts within 1.17 times their covalent radii and 0.7 Å of both atoms' shortest: Ba–O 14.3 per nm² at 2.54–2.96 Å, O–Ba 2.2 per nm² at 3.00–3.26 Å", "structure": {"cell_A": [[0.0, 5.623, 0.0], [-16.152, 0.0, 0.0], [0.0, 0.0, 48.0]], "symbols": "O Ba Ti O O O Ba Ti O O O Ba Ti O O O Ba Ti O O O Ba Ti O O O Ba Ti O O O Ba Ti O O O Ba Ti O O O Ba Ti O O O Ba Ti O O O Ba Ti O O O Ba Ti O O O Ba Ti O O O Ba Ti O O O Ba Ti O O O Ba Ti O O O Ba Ti O O O Ba Ti O O O Ba Ti O O O Ba Ti O O O Ba Ti O O O Ba Ti O O O Ba Ti O O O Ba Ti O O O Ba Ti O O O Ba Ti O O O Ba Ti O O O Ba Ti O O Ba Sn Ba Ba O Ba Sn Ba Ba O Ba Sn Ba Ba O Ba Sn Ba Ba O Ba Sn Ba Ba O Ba Sn Ba Ba O Ba Sn Ba Ba O Ba Sn Ba Ba O Ba Sn Ba Ba O", "substrate_atoms": 140, "positions_from_the_learned_potential_A": [[-10.14, 1.4, 6.56], [-12.12, 5.62, 7.58], [-10.05, 2.59, 7.82], [-8.15, 2.93, 7.74], [-10.16, 4.35, 9.06], [-10.13, 1.46, 9.23], [-12.1, 2.79, 10.58], [-10.01, 5.54, 10.53], [-8.17, 5.61, 10.53], [-10.14, 1.41, 11.96], [-10.14, 4.22, 11.96], [-12.1, 0.0, 13.37], [-10.03, 2.81, 13.37], [-8.16, 2.81, 13.37], [-10.14, 4.22, 14.77], [-10.14, 1.41, 14.77], [-12.1, 2.81, 16.18], [-10.03, 0.0, 16.18], [-8.16, 0.0, 16.18], [-10.14, 1.41, 17.58], [-10.14, 4.22, 17.58], [-12.1, 0.0, 18.99], [-10.03, 2.81, 18.99], [-8.16, 2.81, 18.99], [-10.1, 4.23, 20.44], [-10.11, 1.42, 20.43], [-12.1, 2.84, 21.69], [-10.03, 5.6, 21.73], [-8.11, 0.03, 21.86], [-10.11, 1.47, 23.17], [-10.12, 4.36, 23.27], [-12.12, 0.07, 24.36], [-10.18, 2.73, 24.46], [-8.33, 3.03, 24.83], [-10.48, 1.65, 25.92], [-6.1, 1.4, 6.56], [-8.08, 5.62, 7.58], [-6.02, 2.59, 7.82], [-4.11, 2.93, 7.74], [-6.12, 4.35, 9.06], [-6.09, 1.46, 9.23], [-8.06, 2.79, 10.58], [-5.97, 5.54, 10.53], [-4.13, 5.61, 10.53], [-6.1, 1.41, 11.96], [-6.1, 4.22, 11.96], [-8.06, 0.0, 13.37], [-5.99, 2.81, 13.37], [-4.12, 2.81, 13.37], [-6.1, 4.22, 14.77], [-6.1, 1.41, 14.77], [-8.06, 2.81, 16.18], [-5.99, 0.0, 16.18], [-4.12, 0.0, 16.18], [-6.1, 1.41, 17.58], [-6.1, 4.22, 17.58], [-8.06, 0.0, 18.99], [-5.99, 2.81, 18.99], [-4.12, 2.81, 18.99], [-6.06, 4.22, 20.53], [-6.06, 1.4, 20.51], [-8.06, 2.84, 21.8], [-6.04, 5.62, 21.81], [-4.09, 0.01, 21.98], [-6.15, 1.45, 23.37], [-6.17, 4.33, 23.51], [-8.22, 0.08, 24.71], [-6.07, 2.74, 24.62], [-4.2, 2.91, 24.85], [-6.35, 1.84, 26.24], [-2.06, 1.4, 6.56], [-4.04, 5.62, 7.58], [-1.98, 2.59, 7.82], [-0.07, 2.93, 7.74], [-2.08, 4.35, 9.06], [-2.05, 1.46, 9.23], [-4.02, 2.79, 10.58], [-1.93, 5.54, 10.53], [-0.09, 5.61, 10.53], [-2.06, 1.41, 11.96], [-2.06, 4.22, 11.96], [-4.03, 0.0, 13.37], [-1.95, 2.81, 13.37], [-0.08, 2.81, 13.37], [-2.06, 4.22, 14.77], [-2.06, 1.41, 14.77], [-4.03, 2.81, 16.18], [-1.95, 0.0, 16.18], [-0.08, 0.0, 16.18], [-2.06, 1.41, 17.58], [-2.06, 4.22, 17.58], [-4.03, 0.0, 18.99], [-1.95, 2.81, 18.99], [-0.08, 2.81, 18.99], [-2.06, 4.21, 20.54], [-2.07, 1.4, 20.51], [-4.03, 2.83, 21.87], [-2.0, 0.01, 21.81], [-0.07, 0.02, 21.88], [-1.98, 1.45, 23.37], [-2.03, 4.32, 23.57], [-4.04, 0.04, 24.8], [-1.81, 2.74, 24.62], [-16.06, 2.95, 24.79], [-1.94, 1.83, 26.23], [-14.18, 1.4, 6.56], [-0.0, 5.62, 7.58], [-14.09, 2.59, 7.82], [-12.19, 2.93, 7.74], [-14.2, 4.35, 9.06], [-14.17, 1.46, 9.23], [-16.14, 2.79, 10.58], [-14.05, 5.54, 10.53], [-12.2, 5.61, 10.53], [-14.18, 1.41, 11.96], [-14.18, 4.22, 11.96], [-16.14, 0.0, 13.37], [-14.06, 2.81, 13.37], [-12.2, 2.81, 13.37], [-14.18, 4.22, 14.77], [-14.18, 1.41, 14.77], [-16.14, 2.81, 16.18], [-14.06, 0.0, 16.18], [-12.2, 0.0, 16.18], [-14.18, 1.41, 17.58], [-14.18, 4.22, 17.58], [-16.14, 0.0, 18.99], [-14.06, 2.81, 18.99], [-12.2, 2.81, 18.99], [-14.19, 4.22, 20.45], [-14.19, 1.41, 20.43], [-16.15, 2.84, 21.78], [-14.15, 5.61, 21.73], [-12.18, 0.02, 21.79], [-14.15, 1.48, 23.17], [-14.21, 4.37, 23.31], [-16.01, 0.06, 24.73], [-14.0, 2.73, 24.46], [-12.15, 3.09, 24.43], [-13.86, 1.65, 25.92], [-4.08, 5.37, 41.44], [-6.77, 2.57, 40.97], [-4.08, 2.57, 38.59], [-6.77, 5.38, 38.6], [-4.08, 5.37, 38.74], [-4.07, 5.38, 35.92], [-6.77, 2.56, 35.92], [-4.07, 2.56, 33.21], [-6.77, 5.38, 33.21], [-4.07, 5.38, 33.21], [-4.07, 5.27, 30.63], [-6.69, 2.61, 30.62], [-4.11, 2.65, 27.59], [-6.59, 0.04, 28.21], [-4.1, 5.18, 27.62], [-14.85, 5.37, 41.44], [-1.39, 2.57, 40.97], [-14.84, 2.57, 38.59], [-1.39, 5.38, 38.6], [-14.85, 5.37, 38.74], [-14.84, 5.38, 35.92], [-1.38, 2.56, 35.92], [-14.84, 2.56, 33.21], [-1.38, 5.38, 33.21], [-14.84, 5.38, 33.21], [-14.76, 5.38, 30.44], [-1.46, 2.6, 30.61], [-15.34, 2.74, 27.71], [-1.59, 0.04, 28.19], [-15.27, 5.26, 27.83], [-9.46, 5.37, 41.44], [-12.15, 2.57, 40.97], [-9.46, 2.57, 38.59], [-12.15, 5.38, 38.6], [-9.46, 5.37, 38.74], [-9.46, 5.38, 35.92], [-12.15, 2.56, 35.92], [-9.46, 2.56, 33.21], [-12.15, 5.38, 33.21], [-9.46, 5.38, 33.21], [-9.53, 5.35, 30.44], [-12.16, 2.66, 30.38], [-8.89, 2.74, 27.64], [-12.09, 0.42, 27.73], [-9.08, 5.27, 27.85]], "relaxed_positions_A": [[-10.14, 1.4, 6.56], [-12.12, 5.62, 7.58], [-10.05, 2.59, 7.82], [-8.15, 2.93, 7.74], [-10.16, 4.35, 9.06], [-10.13, 1.46, 9.23], [-12.1, 2.79, 10.58], [-10.01, 5.54, 10.53], [-8.17, 5.61, 10.53], [-10.14, 1.41, 11.96], [-10.14, 4.22, 11.96], [-12.1, 0.0, 13.37], [-10.03, 2.81, 13.37], [-8.16, 2.81, 13.37], [-10.14, 4.22, 14.77], [-10.14, 1.41, 14.77], [-12.1, 2.81, 16.18], [-10.03, 0.0, 16.18], [-8.16, 0.0, 16.18], [-10.14, 1.41, 17.58], [-10.14, 4.22, 17.58], [-12.1, 0.0, 18.99], [-10.03, 2.81, 18.99], [-8.16, 2.81, 18.99], [-10.09, 4.21, 20.44], [-10.1, 1.41, 20.42], [-12.11, 2.84, 21.68], [-10.07, 5.61, 21.72], [-8.09, 0.02, 21.87], [-10.1, 1.48, 23.18], [-10.1, 4.37, 23.3], [-12.13, 0.07, 24.36], [-10.18, 2.75, 24.45], [-8.32, 3.01, 24.84], [-10.49, 1.67, 25.93], [-6.1, 1.4, 6.56], [-8.08, 5.62, 7.58], [-6.02, 2.59, 7.82], [-4.11, 2.93, 7.74], [-6.12, 4.35, 9.06], [-6.09, 1.46, 9.23], [-8.06, 2.79, 10.58], [-5.97, 5.54, 10.53], [-4.13, 5.61, 10.53], [-6.1, 1.41, 11.96], [-6.1, 4.22, 11.96], [-8.06, 0.0, 13.37], [-5.99, 2.81, 13.37], [-4.12, 2.81, 13.37], [-6.1, 4.22, 14.77], [-6.1, 1.41, 14.77], [-8.06, 2.81, 16.18], [-5.99, 0.0, 16.18], [-4.12, 0.0, 16.18], [-6.1, 1.41, 17.58], [-6.1, 4.22, 17.58], [-8.06, 0.0, 18.99], [-5.99, 2.81, 18.99], [-4.12, 2.81, 18.99], [-6.06, 4.21, 20.52], [-6.06, 1.4, 20.5], [-8.07, 2.85, 21.79], [-6.06, 5.64, 21.8], [-4.08, -0.0, 21.99], [-6.14, 1.45, 23.39], [-6.16, 4.33, 23.57], [-8.22, 0.07, 24.67], [-6.08, 2.75, 24.64], [-4.17, 2.87, 24.87], [-6.35, 1.91, 26.31], [-2.06, 1.4, 6.56], [-4.04, 5.62, 7.58], [-1.98, 2.59, 7.82], [-0.07, 2.93, 7.74], [-2.08, 4.35, 9.06], [-2.05, 1.46, 9.23], [-4.02, 2.79, 10.58], [-1.93, 5.54, 10.53], [-0.09, 5.61, 10.53], [-2.06, 1.41, 11.96], [-2.06, 4.22, 11.96], [-4.03, 0.0, 13.37], [-1.95, 2.81, 13.37], [-0.08, 2.81, 13.37], [-2.06, 4.22, 14.77], [-2.06, 1.41, 14.77], [-4.03, 2.81, 16.18], [-1.95, 0.0, 16.18], [-0.08, 0.0, 16.18], [-2.06, 1.41, 17.58], [-2.06, 4.22, 17.58], [-4.03, 0.0, 18.99], [-1.95, 2.81, 18.99], [-0.08, 2.81, 18.99], [-2.06, 4.2, 20.52], [-2.07, 1.4, 20.51], [-4.04, 2.84, 21.85], [-2.02, 0.02, 21.81], [-0.06, 0.0, 21.88], [-1.99, 1.45, 23.39], [-2.03, 4.33, 23.61], [-4.05, 0.02, 24.73], [-1.85, 2.75, 24.64], [-16.06, 2.93, 24.78], [-1.89, 1.92, 26.32], [-14.18, 1.4, 6.56], [-0.0, 5.62, 7.58], [-14.09, 2.59, 7.82], [-12.19, 2.93, 7.74], [-14.2, 4.35, 9.06], [-14.17, 1.46, 9.23], [-16.14, 2.79, 10.58], [-14.05, 5.54, 10.53], [-12.2, 5.61, 10.53], [-14.18, 1.41, 11.96], [-14.18, 4.22, 11.96], [-16.14, 0.0, 13.37], [-14.06, 2.81, 13.37], [-12.2, 2.81, 13.37], [-14.18, 4.22, 14.77], [-14.18, 1.41, 14.77], [-16.14, 2.81, 16.18], [-14.06, 0.0, 16.18], [-12.2, 0.0, 16.18], [-14.18, 1.41, 17.58], [-14.18, 4.22, 17.58], [-16.14, 0.0, 18.99], [-14.06, 2.81, 18.99], [-12.2, 2.81, 18.99], [-14.18, 4.2, 20.44], [-14.19, 1.4, 20.42], [-16.16, 2.84, 21.77], [-14.17, 5.62, 21.73], [-12.14, 0.01, 21.79], [-14.16, 1.48, 23.17], [-14.21, 4.37, 23.34], [-16.02, 0.06, 24.68], [-14.02, 2.74, 24.45], [-12.15, 3.08, 24.42], [-13.84, 1.66, 25.94], [-4.1, 5.31, 41.45], [-6.79, 2.51, 40.98], [-4.1, 2.51, 38.59], [-6.79, 5.32, 38.61], [-4.1, 5.31, 38.75], [-4.09, 5.31, 35.92], [-6.79, 2.5, 35.92], [-4.09, 2.5, 33.22], [-6.79, 5.31, 33.22], [-4.09, 5.31, 33.22], [-4.1, 5.22, 30.62], [-6.71, 2.55, 30.65], [-4.11, 2.63, 27.58], [-6.6, 0.02, 28.16], [-4.11, 5.21, 27.7], [-14.87, 5.31, 41.45], [-1.41, 2.51, 40.98], [-14.87, 2.51, 38.59], [-1.41, 5.32, 38.61], [-14.87, 5.31, 38.75], [-14.86, 5.31, 35.92], [-1.4, 2.5, 35.92], [-14.86, 2.5, 33.22], [-1.4, 5.31, 33.22], [-14.86, 5.31, 33.22], [-14.76, 5.3, 30.39], [-1.47, 2.55, 30.65], [-15.48, 2.69, 27.59], [-1.62, 0.01, 28.17], [-15.31, 5.25, 27.84], [-9.48, 5.31, 41.45], [-12.17, 2.51, 40.98], [-9.48, 2.51, 38.59], [-12.17, 5.32, 38.61], [-9.48, 5.31, 38.75], [-9.48, 5.31, 35.92], [-12.17, 2.5, 35.92], [-9.48, 2.5, 33.22], [-12.17, 5.31, 33.22], [-9.48, 5.31, 33.22], [-9.57, 5.29, 30.42], [-12.17, 2.62, 30.46], [-8.85, 2.71, 27.58], [-12.11, 0.53, 27.7], [-9.09, 5.29, 27.88]], "largest_force_eV_per_A": 0.064}, "notes_on_the_results": {"warnings": ["BaTiO₃'s bare levels, and so the dipole, are those of its partly filled plane, and may be far from a real surface's. So may the line-up, where the crystals hardly bond.", "The Fermi level has reached r²SCAN's own conduction band, whose carriers hold it back, so the barriers are less sure. The edges are read just behind the relaxed atoms.", "A negative barrier's size isn't reliable, since the edges were corrected after the charge had settled, and the k-mesh misses the band's extremum. It means that there is little or no barrier, and that the other is about the gap.", "Ba₃SnO has few states at its Fermi level, which its faces, strain or doping can therefore move, and it's calculated without spin–orbit coupling."]}, "run_times": ["structure search with the learned potential PET-MAD and D3 (185 atoms): 389 s on 16 vCPUs (AMD EPYC).", "r²SCAN+rVV10 potentials and edges of a bulk crystal in our DFT code (5 atoms): 7 s on 16 vCPUs (Intel Xeon).", "HSE06 band edges of a bulk crystal in our DFT code (5 atoms): 14 s on 16 vCPUs (Intel Xeon).", "r²SCAN+rVV10 relaxation of a slab in our DFT code, 3 runs (140 to 185 atoms): 250 to 1,554 s each on 16 vCPUs (AMD EPYC).", "r²SCAN+rVV10 single point of a slab in our DFT code, 3 runs (140 to 185 atoms): 184 to 422 s each on 60 vCPUs (AMD EPYC, Intel Xeon).", "r²SCAN+rVV10 relaxation of a slab in our DFT code, 2 runs (45 atoms): 299 to 611 s each on 16 vCPUs (AMD EPYC, Intel Xeon).", "r²SCAN+rVV10 single point of a slab in our DFT code, 2 runs (45 atoms): 239 to 468 s each on 16 vCPUs (AMD EPYC, Intel Xeon).", "r²SCAN+rVV10 single point of a slab in our DFT code (140 atoms): 207 s on 16 vCPUs (AMD EPYC)."]}